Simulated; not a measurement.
{"formula": "Na2PdTeO6", "space_group": "P-31c", "property": "orbital make-up of the electronic states", "method": {"name": "r²SCAN, with Löwdin's projections of the states", "program": "our DFT code", "known_error": "In our tests on 61 crystals, our DFT code and VASP agreed within 0.05 eV on a centre and 1 point on a share nine times in ten, but another choice of orbitals often changes a share by 10 to 60% of itself, and typically moves a centre by 0.1 eV, or by 0.3 for an early metal's d and 0.7 for a metal's p."}, "notes": ["Our DFT code projects the states on free atoms' orbitals, made orthogonal by Löwdin's method, and our own script averages over energy, so counts and shares are approximate.", "A shell's centre is the mean energy of the middle 80% of its filled states, over all its element's atoms, and its marks are the means around their 10% and 90% points. Its count includes its share of the bonds, so a formally empty shell has one too.", "What a shell has below the lowest energy that is counted, as in the 2s bands of N, O and F, is left out, so its count can be short.", "Energies are from the valence-band top, and states are counted down to −12 eV, or −17 for Te 5s. A shell may have gaps between its marks, so its centre is a mean and needn't be a level. Weight in a distant band can pull a mark far out, and the centre too.", "The shares of the highest filled and the lowest empty state are means over any states that are degenerate with them. Those within 0.3 eV can differ, since a flatter band nearby can outweigh that state.", "The rest of the states lies in shells that aren't named, such as most elements' outer s, or in no orbital, as between the atoms. Most metals' empty p shells aren't projected on, so their neighbours' counts and shares take in part of that weight.", "These states are calculated without spin–orbit coupling, which would split Te 5p.", "The remaining notes are on the crystal's structure and ground state.", "In our tests on compounds of Rh, Ir, Pd, Pt or Au with oxygen or a halogen, the gap in r²SCAN was typically 30 to 50% narrower than HSE06's, which may itself be too wide."], "structure": {"cell": {"a": 5.219, "c": 10.478}, "sites": [["Na", "4f", "1/3", "2/3", 0.5346], ["Pd", "2c", "1/3", "2/3", 0.25], ["Te", "2a", 0, 0, 0.25], ["O", "12i", 0.0367, 0.3256, 0.1456]], "relaxed_in": "r²SCAN", "starting_structure": "a guess, made by putting other elements into another crystal's structure, and relaxing or resizing it with learned potentials"}, "values": {"filled_shells": {"Pd 4d": {"electrons_per_atom": 7.9, "centre_eV": -3.52, "lower_mark_eV": -6.1, "upper_mark_eV": -0.4}, "Te 5s": {"electrons_per_atom": 0.8, "centre_eV": -9.51, "lower_mark_eV": -9.7, "upper_mark_eV": -6.8}, "Te 5p": {"electrons_per_atom": 1.3, "centre_eV": -5.4, "lower_mark_eV": -6.3, "upper_mark_eV": -2.6}, "O 2p": {"electrons_per_atom": 5.0, "centre_eV": -2.65, "lower_mark_eV": -5.8, "upper_mark_eV": -0.7}}, "shares_within_0.3_eV_of_the_valence_band_top_percent": {"O 2p": 68, "Pd 4d": 29, "Te 5p": 1, "the rest": 2}, "shares_within_0.3_eV_of_the_conduction_band_bottom_percent": {"O 2p": 47, "Pd 4d": 42, "Te 5p": 3, "the rest": 8}, "shares_of_the_highest_filled_state_percent": {"O 2p": 72, "Pd 4d": 26, "Te 5s": 1, "the rest": 1}, "shares_of_the_lowest_empty_state_percent": {"O 2p": 45, "Pd 4d": 43, "Te 5p": 3, "Te 5s": 1, "the rest": 8}}, "ground_state": {"method": "r²SCAN", "program": "our DFT code", "energy_above_hull_meV_per_atom": 0, "magnetic_order": "none"}, "run_times": {"this_property": ["Our DFT code, r²SCAN single point with density of states (20 atoms, 108 k-points, 864-point k-mesh for the density of states): 10 s on 16 vCPUs (AMD EPYC)."]}}